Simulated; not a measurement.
{"series": "Clusters of 2 atoms on monolayer h-BN", "what_changes": "the metal", "about": "These values are gathered from the members' own records, and the series may have further members that aren't given here. A pair of members is compared in the methods that have both. The methods disagree on it if two put it in opposite orders, each by more than any stated margin, and it's otherwise too close to tell if one is within that margin. Signs are counted likewise. A percentage is null where the mean size is within the margin. Agreement between methods doesn't show that they're right.", "quantities": [{"quantity": "heaped less flat, for the whole cluster (positive if flat is lower), in eV", "methods_and_checks": ["Slab DFT in our DFT code, on the lowest flat and heaped clusters that a search with learned potentials and DFT found. Each semilocal method relaxed those, and any hybrid's or VASP's values are single points. A positive binding is a gain. One that breaks or much stretches a bond of the slab counts as reacted, and is used only where no other was found, or where most clusters react. A cluster is heaped if an atom sits on top of others, or stands over 1.2 Å above one and clearly further from the slab, so an upright one counts. Any other is called flat, and can be tilted, puckered or even three-dimensional. Either may be a saddle. This method missed our own marks against measurements. In r²SCAN+rVV10, dimers' binding on metals had a median error of 47% (0.09 eV; always guessing the measured median gives 34%), too strong in 6 of 14, with the right sign in 10 of 11 changes over 0.1 eV. Lone atoms' binding, nearly all on metals, had a median error of 26% (0.53 eV; always guessing the measured median gives 15%), too strong in 21 of 26, with the right sign in 48 of 62 changes over 0.1 eV. Whether the flat cluster of six is the lower gave the observed wetting in 50 of 59 pairs, and wrongly said 'wets' in 9 and 'does not wet' in 0, while guessing that metals alone are wetted gets 50. No nitride, silica or passivated face was among these. The search can miss a form's lowest cluster, and the slab, its mesh or a sheet's cell can be too small. A search of twice the effort from another seed, on 25 random pairs whose surface mostly stays intact, ended over 0.1 eV lower for 8 of 129 structures and as much higher for 1 (by at most 1.2 eV, or 11% of that one's binding against free atoms). It found 6 forms that the first hadn't, and missed 3. With a denser mesh (and a metal one layer thicker) or a wider sheet, the binding per atom of 12 clusters of four against free atoms moved by at most 0.09 eV (2%). Heaped less flat moved by at most 0.11 eV (10% of its mean size), but for one case whose new search missed the lowest heap, by 2.0 eV."], "members": [{"member": "Ag", "r²SCAN+rVV10": -0.13, "HSE06+D3(BJ)": -0.07}, {"member": "Al", "r²SCAN+rVV10": 0.22, "PBEsol": 0.26, "rev-vdW-DF2": 0.29, "HSE06+D3(BJ)": 0.41}, {"member": "Au", "r²SCAN+rVV10": -0.64, "rev-vdW-DF2": -0.6, "HSE06+D3(BJ)": -0.49}, {"member": "Co", "note": "Its own record lists doubts.", "r²SCAN+rVV10": -0.42, "PBEsol": -0.29, "HSE06+D3(BJ)": -0.37}, {"member": "Fe", "note": "In PBEsol its lone adatom is another, from a wider search. Its own record lists doubts.", "r²SCAN+rVV10": -0.07, "PBEsol": 0.05, "rev-vdW-DF2": -0.05, "HSE06+D3(BJ)": -0.19}, {"member": "Ir", "note": "In rev-vdW-DF2 its lone adatom is another, from a wider search.", "r²SCAN+rVV10": -0.47, "PBEsol": -0.2, "rev-vdW-DF2": -0.48, "HSE06+D3(BJ)": -0.49}, {"member": "Mn", "note": "Its own record lists doubts.", "r²SCAN+rVV10": 0.68, "PBEsol": -0.26, "rev-vdW-DF2": -0.03, "HSE06+D3(BJ)": 1.22}, {"member": "Mo", "note": "Its flat form's atoms differ in height by 1.0 Å, so that form isn't a level layer.", "r²SCAN+rVV10": 0.15, "HSE06+D3(BJ)": 0.19}, {"member": "Ni", "note": "Its own record lists doubts.", "r²SCAN+rVV10": -0.19, "PBEsol": 0.03, "rev-vdW-DF2": -0.15, "HSE06+D3(BJ)": -0.11}, {"member": "Pd", "note": "Its own record lists doubts.", "r²SCAN+rVV10": 0.62, "PBEsol": 0.85, "rev-vdW-DF2": 0.68, "HSE06+D3(BJ)": 0.57}, {"member": "Pt", "note": "Its own record lists doubts.", "r²SCAN+rVV10": -0.43, "PBEsol": -0.33, "rev-vdW-DF2": -0.48, "HSE06+D3(BJ)": -0.21}, {"member": "Re", "r²SCAN+rVV10": -0.17, "PBEsol": -0.36, "rev-vdW-DF2": -0.32, "HSE06+D3(BJ)": -0.27}, {"member": "Rh", "r²SCAN+rVV10": 0.29, "PBEsol": 0.68, "rev-vdW-DF2": 0.46, "HSE06+D3(BJ)": 0.25}, {"member": "Ru", "r²SCAN+rVV10": 0.16, "PBEsol": 0.42, "rev-vdW-DF2": 0.19, "HSE06+D3(BJ)": 0.04}, {"member": "Ti", "r²SCAN+rVV10": 0.47, "PBEsol": 1.17, "rev-vdW-DF2": 1.03, "HSE06+D3(BJ)": 0.24}], "agreement": {"margin": 0.05, "all methods": {"on_each_member's_sign": {"agree": 11, "disagree": 1, "too_close_to_tell": 3}, "on_each_pair's_order": {"agree": 76, "disagree": 19, "too_close_to_tell": 10}}, "HSE06+D3(BJ) against r²SCAN+rVV10": {"on_each_member's_sign": {"agree": 14, "disagree": 0, "too_close_to_tell": 1}, "on_each_pair's_order": {"agree": 89, "disagree": 5, "too_close_to_tell": 11}, "mean_difference": 0.0433, "mean_absolute_difference_as_percent_of_the_mean_size": 39.3, "mean_absolute_difference_in_changes_between_members_as_percent_of_their_mean_size": 42.1}, "PBEsol against r²SCAN+rVV10": {"on_each_member's_sign": {"agree": 9, "disagree": 1, "too_close_to_tell": 2}, "on_each_pair's_order": {"agree": 47, "disagree": 12, "too_close_to_tell": 7}, "mean_difference": 0.111, "mean_absolute_difference_as_percent_of_the_mean_size": 85.7, "mean_absolute_difference_in_changes_between_members_as_percent_of_their_mean_size": 81.2}, "rev-vdW-DF2 against r²SCAN+rVV10": {"on_each_member's_sign": {"agree": 10, "disagree": 0, "too_close_to_tell": 2}, "on_each_pair's_order": {"agree": 57, "disagree": 6, "too_close_to_tell": 3}, "mean_difference": 0.00583, "mean_absolute_difference_as_percent_of_the_mean_size": 43.3, "mean_absolute_difference_in_changes_between_members_as_percent_of_their_mean_size": 52.6}}}, {"quantity": "binding per atom, against lone adatoms, in eV", "methods_and_checks": ["Slab DFT in our DFT code, on the lowest flat and heaped clusters that a search with learned potentials and DFT found. Each semilocal method relaxed those, and any hybrid's or VASP's values are single points. A positive binding is a gain. One that breaks or much stretches a bond of the slab counts as reacted, and is used only where no other was found, or where most clusters react. A cluster is heaped if an atom sits on top of others, or stands over 1.2 Å above one and clearly further from the slab, so an upright one counts. Any other is called flat, and can be tilted, puckered or even three-dimensional. Either may be a saddle. This method missed our own marks against measurements. In r²SCAN+rVV10, dimers' binding on metals had a median error of 47% (0.09 eV; always guessing the measured median gives 34%), too strong in 6 of 14, with the right sign in 10 of 11 changes over 0.1 eV. Lone atoms' binding, nearly all on metals, had a median error of 26% (0.53 eV; always guessing the measured median gives 15%), too strong in 21 of 26, with the right sign in 48 of 62 changes over 0.1 eV. Whether the flat cluster of six is the lower gave the observed wetting in 50 of 59 pairs, and wrongly said 'wets' in 9 and 'does not wet' in 0, while guessing that metals alone are wetted gets 50. No nitride, silica or passivated face was among these. The search can miss a form's lowest cluster, and the slab, its mesh or a sheet's cell can be too small. A search of twice the effort from another seed, on 25 random pairs whose surface mostly stays intact, ended over 0.1 eV lower for 8 of 129 structures and as much higher for 1 (by at most 1.2 eV, or 11% of that one's binding against free atoms). It found 6 forms that the first hadn't, and missed 3. With a denser mesh (and a metal one layer thicker) or a wider sheet, the binding per atom of 12 clusters of four against free atoms moved by at most 0.09 eV (2%). Heaped less flat moved by at most 0.11 eV (10% of its mean size), but for one case whose new search missed the lowest heap, by 2.0 eV."], "members": [{"member": "Ag", "r²SCAN+rVV10": 0.89, "PBEsol": 1.06, "rev-vdW-DF2": 0.91, "HSE06+D3(BJ)": 0.81}, {"member": "Al", "r²SCAN+rVV10": 0.78, "PBEsol": 0.77, "rev-vdW-DF2": 0.71, "HSE06+D3(BJ)": 0.75}, {"member": "Au", "PBEsol": 1.41, "rev-vdW-DF2": 1.28, "HSE06+D3(BJ)": 1.24}, {"member": "Bi", "r²SCAN+rVV10": 1.11, "PBEsol": 1.54, "rev-vdW-DF2": 1.45, "HSE06+D3(BJ)": 1.15}, {"member": "Co", "note": "Its own record lists doubts.", "r²SCAN+rVV10": 0.85, "HSE06+D3(BJ)": 0.86}, {"member": "Cu", "r²SCAN+rVV10": 1.08, "PBEsol": 1.21, "rev-vdW-DF2": 1.15, "HSE06+D3(BJ)": 1.1}, {"member": "Fe", "note": "In PBEsol its lone adatom is another, from a wider search. Its own record lists doubts.", "r²SCAN+rVV10": 0.82, "PBEsol": 1.32, "HSE06+D3(BJ)": 0.53}, {"member": "In", "r²SCAN+rVV10": 0.67, "PBEsol": 0.7, "rev-vdW-DF2": 0.62, "HSE06+D3(BJ)": 0.64}, {"member": "Ir", "note": "In rev-vdW-DF2 its lone adatom is another, from a wider search.", "r²SCAN+rVV10": 1.6, "PBEsol": 1.64, "rev-vdW-DF2": 1.65, "HSE06+D3(BJ)": 1.54}, {"member": "Mg", "r²SCAN+rVV10": 0.07, "PBEsol": 0.09, "rev-vdW-DF2": 0.03, "HSE06+D3(BJ)": 0.09}, {"member": "Mn", "note": "Its own record lists doubts.", "r²SCAN+rVV10": 0.36, "PBEsol": 0.76, "rev-vdW-DF2": 0.37, "HSE06+D3(BJ)": -0.15}, {"member": "Mo", "note": "Its flat form's atoms differ in height by 1.0 Å, so that form isn't a level layer.", "r²SCAN+rVV10": 1.3, "PBEsol": 2.33, "rev-vdW-DF2": 2.2, "HSE06+D3(BJ)": 1.15}, {"member": "Nb", "note": "Its own record lists doubts.", "r²SCAN+rVV10": 1.55, "PBEsol": 2.27, "rev-vdW-DF2": 2.17, "HSE06+D3(BJ)": 1.53}, {"member": "Ni", "note": "Its own record lists doubts.", "r²SCAN+rVV10": 1.02, "PBEsol": 0.61, "rev-vdW-DF2": 0.7, "HSE06+D3(BJ)": 0.97}, {"member": "Pd", "note": "Its own record lists doubts.", "r²SCAN+rVV10": 0.27, "PBEsol": 0.27, "rev-vdW-DF2": 0.24, "HSE06+D3(BJ)": 0.17}, {"member": "Pt", "note": "Its own record lists doubts.", "r²SCAN+rVV10": 0.81, "PBEsol": 0.64, "rev-vdW-DF2": 0.7, "HSE06+D3(BJ)": 0.59}, {"member": "Re", "r²SCAN+rVV10": 1.84, "PBEsol": 2.79, "rev-vdW-DF2": 2.26, "HSE06+D3(BJ)": 1.31}, {"member": "Rh", "r²SCAN+rVV10": 0.87, "PBEsol": 0.95, "rev-vdW-DF2": 0.92, "HSE06+D3(BJ)": 0.61}, {"member": "Ru", "r²SCAN+rVV10": 1.08, "PBEsol": 1.23, "HSE06+D3(BJ)": 0.72}, {"member": "Sb", "r²SCAN+rVV10": 1.41, "PBEsol": 1.75, "rev-vdW-DF2": 1.64, "HSE06+D3(BJ)": 1.38}, {"member": "Sn", "note": "Its own record lists doubts.", "r²SCAN+rVV10": 0.92, "PBEsol": 1.01, "rev-vdW-DF2": 0.99, "HSE06+D3(BJ)": 0.94}, {"member": "Ta", "note": "In PBEsol its lone adatom is another, from a wider search. Its own record lists doubts.", "r²SCAN+rVV10": 2.09, "PBEsol": 2.42, "rev-vdW-DF2": 2.41, "HSE06+D3(BJ)": 2.03}, {"member": "Ti", "r²SCAN+rVV10": 0.6, "PBEsol": 1.22, "rev-vdW-DF2": 1.18, "HSE06+D3(BJ)": 0.5}, {"member": "W", "note": "Its flat form's atoms differ in height by 1.0 Å, so that form isn't a level layer.", "r²SCAN+rVV10": 1.92, "PBEsol": 2.76, "rev-vdW-DF2": 2.62, "HSE06+D3(BJ)": 1.74}, {"member": "Zn", "r²SCAN+rVV10": 0.05, "PBEsol": 0.06, "rev-vdW-DF2": 0.01, "HSE06+D3(BJ)": 0.04}]}, {"quantity": "energy per atom over the bulk metal, in eV", "methods_and_checks": ["Slab DFT in our DFT code, on the lowest flat and heaped clusters that a search with learned potentials and DFT found. Each semilocal method relaxed those, and any hybrid's or VASP's values are single points. A positive binding is a gain. One that breaks or much stretches a bond of the slab counts as reacted, and is used only where no other was found, or where most clusters react. A cluster is heaped if an atom sits on top of others, or stands over 1.2 Å above one and clearly further from the slab, so an upright one counts. Any other is called flat, and can be tilted, puckered or even three-dimensional. Either may be a saddle. This method missed our own marks against measurements. In r²SCAN+rVV10, dimers' binding on metals had a median error of 47% (0.09 eV; always guessing the measured median gives 34%), too strong in 6 of 14, with the right sign in 10 of 11 changes over 0.1 eV. Lone atoms' binding, nearly all on metals, had a median error of 26% (0.53 eV; always guessing the measured median gives 15%), too strong in 21 of 26, with the right sign in 48 of 62 changes over 0.1 eV. Whether the flat cluster of six is the lower gave the observed wetting in 50 of 59 pairs, and wrongly said 'wets' in 9 and 'does not wet' in 0, while guessing that metals alone are wetted gets 50. No nitride, silica or passivated face was among these. The search can miss a form's lowest cluster, and the slab, its mesh or a sheet's cell can be too small. A search of twice the effort from another seed, on 25 random pairs whose surface mostly stays intact, ended over 0.1 eV lower for 8 of 129 structures and as much higher for 1 (by at most 1.2 eV, or 11% of that one's binding against free atoms). It found 6 forms that the first hadn't, and missed 3. With a denser mesh (and a metal one layer thicker) or a wider sheet, the binding per atom of 12 clusters of four against free atoms moved by at most 0.09 eV (2%). Heaped less flat moved by at most 0.11 eV (10% of its mean size), but for one case whose new search missed the lowest heap, by 2.0 eV."], "members": [{"member": "Ag", "r²SCAN+rVV10": 1.99, "PBEsol": 1.9, "rev-vdW-DF2": 1.66}, {"member": "Al", "r²SCAN+rVV10": 2.66, "PBEsol": 2.68, "rev-vdW-DF2": 2.31}, {"member": "Au", "r²SCAN+rVV10": 2.02, "PBEsol": 1.92, "rev-vdW-DF2": 1.71}, {"member": "Co", "note": "Its own record lists doubts.", "r²SCAN+rVV10": 3.29, "PBEsol": 3.65, "rev-vdW-DF2": 3.35}, {"member": "Cu", "r²SCAN+rVV10": 2.48, "PBEsol": 2.39, "rev-vdW-DF2": 2.09}, {"member": "Fe", "note": "In PBEsol its lone adatom is another, from a wider search. Its own record lists doubts.", "r²SCAN+rVV10": 3.68, "PBEsol": 3.77, "rev-vdW-DF2": 3.48}, {"member": "Ir", "note": "In rev-vdW-DF2 its lone adatom is another, from a wider search.", "r²SCAN+rVV10": 4.91, "PBEsol": 5.11, "rev-vdW-DF2": 4.75}, {"member": "Mg", "r²SCAN+rVV10": 1.61, "PBEsol": 1.56, "rev-vdW-DF2": 1.19}, {"member": "Mo", "note": "Its flat form's atoms differ in height by 1.0 Å, so that form isn't a level layer.", "r²SCAN+rVV10": 4.45, "PBEsol": 4.64, "rev-vdW-DF2": 4.31}, {"member": "Nb", "note": "Its own record lists doubts.", "r²SCAN+rVV10": 4.28, "PBEsol": 4.32, "rev-vdW-DF2": 4.12}, {"member": "Ni", "note": "Its own record lists doubts.", "r²SCAN+rVV10": 3.18, "PBEsol": 3.32, "rev-vdW-DF2": 3.04}, {"member": "Pd", "note": "Its own record lists doubts.", "r²SCAN+rVV10": 2.88, "PBEsol": 2.82, "rev-vdW-DF2": 2.66}, {"member": "Pt", "note": "Its own record lists doubts.", "r²SCAN+rVV10": 3.6, "PBEsol": 3.68, "rev-vdW-DF2": 3.4}, {"member": "Re", "r²SCAN+rVV10": 5.9, "PBEsol": 5.9, "rev-vdW-DF2": 5.63}, {"member": "Rh", "r²SCAN+rVV10": 3.92, "PBEsol": 4.03, "rev-vdW-DF2": 3.83}, {"member": "Ru", "r²SCAN+rVV10": 4.7, "PBEsol": 4.92, "rev-vdW-DF2": 4.7}, {"member": "Ta", "note": "In PBEsol its lone adatom is another, from a wider search. Its own record lists doubts.", "r²SCAN+rVV10": 5.41, "PBEsol": 5.39, "rev-vdW-DF2": 5.16}, {"member": "Ti", "r²SCAN+rVV10": 3.44, "PBEsol": 3.48, "rev-vdW-DF2": 3.28}, {"member": "W", "note": "Its flat form's atoms differ in height by 1.0 Å, so that form isn't a level layer.", "r²SCAN+rVV10": 6.09, "PBEsol": 6.07, "rev-vdW-DF2": 5.76}, {"member": "Zn", "r²SCAN+rVV10": 1.5, "PBEsol": 1.47, "rev-vdW-DF2": 0.97}], "agreement": {"margin": 0.04, "all methods": {"on_each_member's_sign": {"agree": 20, "disagree": 0}, "on_each_pair's_order": {"agree": 187, "disagree": 1, "too_close_to_tell": 2}}, "PBEsol against r²SCAN+rVV10": {"on_each_member's_sign": {"agree": 20, "disagree": 0}, "on_each_pair's_order": {"agree": 187, "disagree": 1, "too_close_to_tell": 2}, "mean_difference": 0.0515, "mean_absolute_difference_as_percent_of_the_mean_size": 2.7, "mean_absolute_difference_in_changes_between_members_as_percent_of_their_mean_size": 8.7}, "rev-vdW-DF2 against r²SCAN+rVV10": {"on_each_member's_sign": {"agree": 20, "disagree": 0}, "on_each_pair's_order": {"agree": 188, "disagree": 1, "too_close_to_tell": 1}, "mean_difference": -0.23, "mean_absolute_difference_as_percent_of_the_mean_size": 6.5, "mean_absolute_difference_in_changes_between_members_as_percent_of_their_mean_size": 10.2}}}]}